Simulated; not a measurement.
{"material": "Cmce P(010) on Pnma NdRhO₃(100)", "family": "junctions of semiconductors and insulators", "design": {"substrate": "NdRhO3", "film": "P", "fit": 1}, "method": "One abrupt interface between two stoichiometric slabs in vacuum, at 0 K, with the film strained to the substrate. Indices are on the axes of each space group's standard setting. Each crystal was relaxed beforehand in r²SCAN+rVV10 in VASP. The learned potential PET-MAD ranked its faces and endings, and with D3 chose the arrangement, and but for magnetic metals and some other magnets set the film's thinning and inner displacements and each slab's far face, which DFT holds as they are. r²SCAN+rVV10 in our DFT code (PAW, 480 eV, dipole correction) relaxed up to 6 Å on each side of the interface, and the same atoms of each slab alone, for up to three pairs of endings. The values are those of the pair with the highest work of separation less the cost of its two cuts, which is the potential's less what the bare slabs gain in DFT. Band edges are those of the unstrained bulk crystals in HSE06, plus any spin–orbit shift from r²SCAN in VASP, lined up by the atoms' potentials in each slab's middle, and followed to the interface along any field there.", "check_against_measurements": {"summary": "The valence offsets were compared with published measurements on 103 pairs, whatever face was measured, and the conduction offsets on 40, many of them derived from measured gaps. They were 0.91 and 0.93 eV off (root mean square). Half of the valence offsets were within 0.38 eV, but 19 missed by over 1 eV, and the worst by 3.9 eV. Sorted afterwards, those with a face that is said to be made neutral by a partly filled plane, or with a warning of a field, did no better than predicting no change, and those with a gap of over 6 eV were about 1.2 eV off. The work and the dipole are unchecked. About a fifth of the library was added after this comparison: most of its magnets, ordered alloys and semimetals, every crystal of over 24 atoms, and those with Pr, Nd or a noble gas.", "properties": {"valence offset": {"bar": "missed, with a mean error in a change of 0.92 eV, against a bar of 0.35 and 1.76 for predicting no change", "least_change_taken_as_resolved": "0.95 eV"}, "conduction offset": {"bar": "missed, with a mean error in a change of 0.70 eV, against a bar of 0.35 and 1.42 for predicting no change", "least_change_taken_as_resolved": "0.95 eV"}}}, "known_limit": "Our DFT code often warns that a k-mesh, which is shifted off Γ, lacks the crystal's symmetry. For 107 bulk crystals with that warning, the HSE06 gaps were within 0.1 eV of VASP's. Its effect on the slabs is untested.", "warnings": ["The 4f electrons of Nd are held in the core, as for a trivalent atom, by pslibrary's PAW files with an added f projector that was set by agreement with VASP.", "In real NdRhO₃, 4f levels can lie inside this gap, which may then be narrower, and neither code has them.", "Nothing tests how far the two crystals would react in time, or whether this interface could be grown. Other faces, endings or oxygen contents can give very different values."], "caution": "Some of these results are doubtful; see the notes after them.", "substrate": {"formula": "NdRhO3", "space_group": "Pnma", "lattice_lengths_A": [5.823, 7.769, 5.342], "face": "(100)", "cells_in_the_ending": 1, "outer_planes_before_relaxing": "O₂, NdO at 0.8 Å, Rh₂O at 1.2 Å, Nd at 1.6 Å", "on_the_relaxed_bare_face": "each element's outermost atom lies at a depth of 0.0 Å for O, 0.6 Å for Nd and 1.1 Å for Rh", "hse06_gap_eV": 2.26, "r2scan_rvv10_gap_without_spin_orbit_coupling_eV": 0.92, "spin_orbit_coupling_included": true, "bare_ionisation_energy_eV": 5.63, "bare_electron_affinity_eV": 3.37}, "film": {"formula": "P", "space_group": "Cmce", "lattice_lengths_A": [3.287, 10.659, 4.484], "face": "(010)", "cells_in_the_ending": 1, "outer_planes_before_relaxing": "P₂, P₂ at 2.1 Å", "note": "The lattice lengths are the unstrained crystal's, and the bare levels the strained film's.", "hse06_gap_eV": 0.39, "r2scan_rvv10_gap_without_spin_orbit_coupling_eV": 0.01, "spin_orbit_coupling_included": false, "bare_ionisation_energy_eV": 4.52, "bare_electron_affinity_eV": 4.12}, "fit": "3 cells of P(010) on 1 of NdRhO₃(100), with [10-1] along [001], in 41.5 Å² and 140 atoms; the film is strained by −1.3% and −4.9% in the plane and +1.1% along its normal", "values": {"valence_offset_eV": 1.41, "conduction_offset_eV": -0.46, "work_of_separation_J_per_m2": 1.09, "shortest_distance_across_A": 1.54, "interface_dipole_eV": 0.3, "alignment": "straddling (type I), with the lower conduction edge in P and the higher valence edge in P"}, "standard_errors": {}, "definitions": {"valence_offset_eV": "The film's valence edge less the substrate's.", "conduction_offset_eV": "The film's conduction edge less the substrate's.", "work_of_separation_J_per_m2": "The energy to part the interface into two relaxed slabs, with the film still strained.", "shortest_distance_across_A": "The shortest distance between an atom of the substrate and one of the film.", "interface_dipole_eV": "How far joining raises the film's levels against the substrate's, from where a common vacuum level puts them."}, "search": ["the learned potential PET-MAD, with D3's dispersion, relaxed 30 placings of 2 pairs of endings, and has a work of separation of 1.27 J/m² for this one", "NdRhO₃ ends, before relaxing and in one cell of its face, in O₂, NdO at 0.8 Å, Rh₂O at 1.2 Å, Nd at 1.6 Å", "P ends, before relaxing and in one cell of its face, in P₂, P₂ at 2.1 Å", "the potential has no spin, and was given La in place of Nd"], "other_endings": ["in the same DFT with NdRhO₃ ending in O, O at 0.6 Å, NdO at 1.4 Å, Rh₂O at 1.8 Å (the cut goes through a plane of O₂, and leaves it partly filled, with O), which ranks 0.13 J/m² behind: valence offset +1.38 eV, conduction offset −0.49 eV, dipole +0.28 eV and work of separation 1.10 J/m², with a bare ionisation energy of 5.62 eV for NdRhO₃ and P–O nearest across (its joined cell's furthest atom, of O, moved 1.93 Å; less sure, for states deep in a bare slab's gap, a rearranged joined cell, a rearranged bare slab and the start of a reaction or of mixing)"], "bonding": "shortest distance across 1.54 Å (P–O, the film's atom first); contacts within 1.17 times their covalent radii and 0.7 Å of both atoms' shortest: P–O 4.8 per nm² at 1.54–1.68 Å, P–Rh 2.4 per nm² at 2.21 Å, P–Nd 4.8 per nm² at 3.03–3.33 Å", "structure": {"cell_A": [[5.342, 0.0, 0.0], [0.0, 7.769, 0.0], [0.0, 0.0, 61.44]], "symbols": "O O Nd O Rh Rh O Nd O O O O Nd O Rh Rh O Nd O O O O Nd O Rh Rh O Nd O O O O Nd O Rh Rh O Nd O O O O Nd O Rh Rh O Nd O O O O Nd O Rh Rh O Nd O O O O Nd O Rh Rh O Nd O O O O Nd O Rh Rh O Nd O O P P P P P P P P P P P P P P P P P P P P P P P P P P P P P P P P P P P P P P P P P P P P P P P P P P P P P P P P P P P P", "substrate_atoms": 80, "positions_from_the_learned_potential_A": [[4.45, 3.74, 6.61], [4.45, 0.14, 6.61], [0.07, 5.82, 7.19], [2.32, 1.94, 7.43], [2.85, 0.08, 7.72], [2.84, 3.8, 7.72], [3.18, 5.82, 7.76], [5.3, 1.94, 7.87], [1.02, 4.24, 8.8], [1.03, 7.4, 8.8], [3.64, 3.56, 9.54], [3.65, 0.32, 9.54], [2.53, 5.83, 10.15], [0.54, 1.94, 10.27], [0.02, 0.0, 10.56], [0.02, 3.87, 10.57], [4.81, 5.82, 10.76], [2.77, 1.94, 11.04], [1.68, 4.29, 11.77], [1.68, 7.36, 11.77], [4.36, 3.48, 12.4], [4.36, 0.41, 12.4], [0.13, 5.83, 13.09], [2.08, 1.94, 13.35], [2.67, 0.0, 13.54], [2.67, 3.88, 13.54], [3.26, 5.83, 13.73], [5.21, 1.94, 13.99], [0.99, 4.29, 14.68], [0.99, 7.36, 14.68], [3.66, 3.48, 15.31], [3.66, 0.41, 15.31], [2.54, 5.83, 16.01], [0.59, 1.94, 16.26], [0.0, 0.0, 16.45], [0.0, 3.88, 16.45], [4.76, 5.83, 16.65], [2.81, 1.94, 16.9], [1.68, 4.29, 17.59], [1.68, 7.36, 17.59], [4.36, 3.48, 18.22], [4.36, 0.41, 18.22], [0.13, 5.83, 18.92], [2.08, 1.94, 19.17], [2.67, 0.0, 19.36], [2.67, 3.88, 19.36], [3.26, 5.83, 19.56], [5.21, 1.94, 19.81], [0.99, 4.29, 20.5], [0.99, 7.36, 20.5], [3.66, 3.48, 21.13], [3.66, 0.41, 21.13], [2.54, 5.83, 21.83], [0.59, 1.94, 22.08], [0.0, 0.0, 22.27], [0.0, 3.88, 22.27], [4.76, 5.83, 22.47], [2.81, 1.94, 22.72], [1.68, 4.29, 23.42], [1.68, 7.36, 23.42], [4.37, 3.48, 24.06], [4.37, 0.4, 24.07], [0.07, 5.84, 24.82], [2.05, 1.95, 25.05], [2.62, 0.02, 25.2], [2.63, 3.89, 25.2], [3.14, 5.84, 25.43], [5.16, 1.92, 25.76], [0.98, 4.22, 26.33], [0.99, 7.46, 26.34], [3.5, 3.52, 27.08], [3.53, 0.4, 27.0], [2.4, 5.88, 27.69], [0.34, 1.89, 28.26], [5.16, 7.7, 28.58], [5.15, 3.91, 28.27], [4.66, 5.83, 28.19], [2.66, 1.93, 28.52], [1.53, 4.21, 29.32], [2.33, 7.36, 29.92], [2.07, 7.76, 54.83], [5.3, 7.31, 54.82], [2.63, 7.31, 52.71], [2.96, 5.16, 52.7], [1.23, 6.44, 49.48], [0.9, 0.81, 49.47], [1.79, 5.99, 47.34], [3.9, 6.43, 47.33], [2.12, 7.73, 44.09], [0.01, 7.29, 44.08], [2.68, 7.28, 41.95], [3.01, 5.14, 41.94], [1.23, 6.44, 38.71], [0.9, 0.81, 38.7], [1.79, 5.99, 36.57], [3.9, 6.43, 36.56], [2.4, 7.55, 33.25], [0.3, 7.11, 33.04], [3.12, 7.03, 31.2], [3.47, 4.89, 31.22], [3.85, 2.58, 54.83], [1.74, 2.13, 54.82], [4.41, 2.13, 52.71], [4.74, 7.75, 52.7], [3.01, 1.26, 49.48], [2.68, 3.4, 49.47], [3.57, 0.81, 47.34], [0.34, 1.25, 47.33], [3.9, 2.55, 44.09], [1.79, 2.11, 44.08], [4.46, 2.1, 41.95], [4.79, 7.73, 41.94], [3.01, 1.26, 38.71], [2.68, 3.4, 38.7], [3.57, 0.81, 36.57], [0.34, 1.25, 36.56], [4.18, 2.38, 33.39], [2.05, 1.94, 33.47], [4.67, 2.05, 31.24], [5.1, 7.69, 30.78], [0.29, 5.17, 54.83], [3.52, 4.72, 54.82], [0.85, 4.72, 52.71], [1.18, 2.57, 52.7], [4.79, 3.85, 49.48], [4.46, 5.99, 49.47], [0.0, 3.4, 47.34], [2.12, 3.84, 47.33], [0.34, 5.14, 44.09], [3.57, 4.7, 44.08], [0.89, 4.69, 41.95], [1.23, 2.55, 41.94], [4.79, 3.85, 38.71], [4.46, 5.99, 38.7], [0.0, 3.4, 36.57], [2.12, 3.84, 36.56], [0.65, 5.05, 33.4], [3.9, 4.56, 33.39], [1.31, 4.52, 30.95], [1.47, 2.38, 31.38]], "relaxed_positions_A": [[4.45, 3.74, 6.61], [4.45, 0.14, 6.61], [0.07, 5.82, 7.19], [2.32, 1.94, 7.43], [2.85, 0.08, 7.72], [2.84, 3.8, 7.72], [3.18, 5.82, 7.76], [5.3, 1.94, 7.87], [1.02, 4.24, 8.8], [1.03, 7.4, 8.8], [3.64, 3.56, 9.54], [3.65, 0.32, 9.54], [2.53, 5.83, 10.15], [0.54, 1.94, 10.27], [0.02, 0.0, 10.56], [0.02, 3.87, 10.57], [4.81, 5.82, 10.76], [2.77, 1.94, 11.04], [1.68, 4.29, 11.77], [1.68, 7.36, 11.77], [4.36, 3.48, 12.4], [4.36, 0.41, 12.4], [0.13, 5.83, 13.09], [2.08, 1.94, 13.35], [2.67, 0.0, 13.54], [2.67, 3.88, 13.54], [3.26, 5.83, 13.73], [5.21, 1.94, 13.99], [0.99, 4.29, 14.68], [0.99, 7.36, 14.68], [3.66, 3.48, 15.31], [3.66, 0.41, 15.31], [2.54, 5.83, 16.01], [0.59, 1.94, 16.26], [0.0, 0.0, 16.45], [0.0, 3.88, 16.45], [4.76, 5.83, 16.65], [2.81, 1.94, 16.9], [1.68, 4.29, 17.59], [1.68, 7.36, 17.59], [4.36, 3.48, 18.22], [4.36, 0.41, 18.22], [0.13, 5.83, 18.92], [2.08, 1.94, 19.17], [2.67, 0.0, 19.36], [2.67, 3.88, 19.36], [3.26, 5.83, 19.56], [5.21, 1.94, 19.81], [0.99, 4.29, 20.5], [0.99, 7.36, 20.5], [3.66, 3.48, 21.13], [3.66, 0.41, 21.13], [2.54, 5.83, 21.83], [0.59, 1.94, 22.08], [0.0, 0.0, 22.27], [0.0, 3.88, 22.27], [4.76, 5.83, 22.47], [2.81, 1.94, 22.72], [1.68, 4.29, 23.42], [1.68, 7.36, 23.42], [4.35, 3.47, 24.06], [4.36, 0.41, 24.05], [0.1, 5.86, 24.75], [2.04, 1.96, 24.99], [2.62, 0.03, 25.16], [2.66, 3.88, 25.2], [3.21, 5.84, 25.38], [5.18, 1.89, 25.7], [0.98, 4.29, 26.32], [0.97, 7.44, 26.3], [3.63, 3.5, 27.0], [3.54, 0.43, 26.93], [2.51, 6.0, 27.59], [0.55, 1.97, 28.01], [5.41, 7.73, 28.43], [5.33, 4.0, 28.09], [4.74, 5.87, 28.18], [2.78, 1.92, 28.48], [1.72, 4.3, 29.15], [2.58, 7.38, 29.8], [2.34, 7.74, 54.73], [5.58, 7.29, 54.71], [2.9, 7.29, 52.6], [3.23, 5.14, 52.59], [1.5, 6.42, 49.38], [1.17, 0.79, 49.36], [2.06, 5.97, 47.23], [4.17, 6.41, 47.22], [2.39, 7.71, 43.99], [0.28, 7.27, 43.98], [2.95, 7.27, 41.85], [3.28, 5.12, 41.84], [1.5, 6.42, 38.6], [1.17, 0.79, 38.59], [2.06, 5.97, 36.46], [4.17, 6.41, 36.45], [2.62, 7.57, 33.13], [0.52, 7.09, 33.02], [3.37, 7.01, 31.06], [3.69, 4.86, 31.07], [4.12, 2.56, 54.73], [2.02, 2.11, 54.71], [4.68, 2.11, 52.6], [5.02, 7.73, 52.59], [3.28, 1.24, 49.38], [2.95, 3.38, 49.36], [3.84, 0.79, 47.23], [0.61, 1.24, 47.22], [4.17, 2.53, 43.99], [2.06, 2.09, 43.98], [4.73, 2.09, 41.85], [5.06, 7.71, 41.84], [3.28, 1.24, 38.6], [2.95, 3.38, 38.59], [3.84, 0.79, 36.46], [0.61, 1.24, 36.45], [4.31, 2.41, 33.26], [2.19, 1.95, 33.28], [4.82, 2.02, 31.12], [5.34, 7.69, 30.64], [0.56, 5.15, 54.73], [3.8, 4.7, 54.71], [1.12, 4.7, 52.6], [1.45, 2.56, 52.59], [5.06, 3.83, 49.38], [4.73, 5.97, 49.36], [0.28, 3.38, 47.23], [2.39, 3.82, 47.22], [0.61, 5.12, 43.99], [3.84, 4.68, 43.98], [1.17, 4.68, 41.85], [1.5, 2.53, 41.84], [5.06, 3.83, 38.6], [4.73, 5.97, 38.59], [0.28, 3.38, 36.46], [2.39, 3.82, 36.45], [0.86, 5.03, 33.4], [4.07, 4.59, 33.26], [1.49, 4.59, 30.78], [1.59, 2.45, 31.22]], "largest_force_eV_per_A": 0.063}, "notes_on_the_results": {"warnings": ["Alone, the slab of NdRhO₃ has states deep in its gap, as a face that isn't fully reconstructed does. Its bare levels, the dipole and the work may therefore be far from a real surface's, and so may the line-up where the crystals hardly bond.", "r²SCAN all but closes P's gap, so its edges are less sure."]}, "run_times": ["structure search with the learned potential PET-MAD and D3 (140 atoms): 292 s on 16 vCPUs (AMD EPYC).", "r²SCAN+rVV10 potentials and edges of a bulk crystal in our DFT code, 2 runs (4 to 20 atoms): 6 to 7 s each on 16 vCPUs (AMD EPYC).", "HSE06 band edges of a bulk crystal in our DFT code (20 atoms): 101 s on 60 vCPUs (Intel Xeon).", "HSE06 band edges of a bulk crystal in our DFT code (4 atoms): 7 s on 16 vCPUs (AMD EPYC).", "r²SCAN+rVV10 relaxation of a slab in our DFT code, 5 runs (60 to 140 atoms): 42 to 1,501 s each on 16 vCPUs (AMD EPYC, Intel Xeon).", "r²SCAN+rVV10 single point of a slab in our DFT code, 5 runs (60 to 140 atoms): 36 to 389 s each on 16 vCPUs (Intel Xeon)."]}